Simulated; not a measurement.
{"series": "Ni clusters on hydroxylated monoclinic HfO₂(-111), with 2.3 terminal OH and 2.3 bridging OH per nm²", "what_changes": "the number of atoms", "about": "These values are gathered from the members' own records, and the series may have further members that aren't given here. A pair of members is compared in the methods that have both. The methods disagree on it if two put it in opposite orders, each by more than any stated margin, and it's otherwise too close to tell if one is within that margin. Signs are counted likewise. A percentage is null where the mean size is within the margin. Agreement between methods doesn't show that they're right.", "quantities": [{"quantity": "heaped less flat, for the whole cluster (positive if flat is lower), in eV", "methods_and_checks": ["Slab DFT in our DFT code, on the lowest flat and heaped clusters that a search with learned potentials and DFT found. Each semilocal method relaxed those, and any hybrid's or VASP's values are single points. A positive binding is a gain. One that breaks or much stretches a bond of the slab counts as reacted, and is used only where no other was found, or where most clusters react. A cluster is heaped if an atom sits on top of others, or stands over 1.2 Å above one and clearly further from the slab, so an upright one counts. Any other is called flat, and can be tilted, puckered or even three-dimensional. Either may be a saddle. This method missed our own marks against measurements. In r²SCAN+rVV10, dimers' binding on metals had a median error of 47% (0.09 eV; always guessing the measured median gives 34%), too strong in 6 of 14, with the right sign in 10 of 11 changes over 0.1 eV. Lone atoms' binding, nearly all on metals, had a median error of 26% (0.53 eV; always guessing the measured median gives 15%), too strong in 21 of 26, with the right sign in 48 of 62 changes over 0.1 eV. Whether the flat cluster of six is the lower gave the observed wetting in 50 of 59 pairs, and wrongly said 'wets' in 9 and 'does not wet' in 0, while guessing that metals alone are wetted gets 50. No nitride, silica or passivated face was among these. The search can miss a form's lowest cluster, and the slab, its mesh or a sheet's cell can be too small. A search of twice the effort from another seed, on 25 random pairs whose surface mostly stays intact, ended over 0.1 eV lower for 8 of 129 structures and as much higher for 1 (by at most 1.2 eV, or 11% of that one's binding against free atoms). It found 6 forms that the first hadn't, and missed 3. With a denser mesh (and a metal one layer thicker) or a wider sheet, the binding per atom of 12 clusters of four against free atoms moved by at most 0.09 eV (2%). Heaped less flat moved by at most 0.11 eV (10% of its mean size), but for one case whose new search missed the lowest heap, by 2.0 eV."], "members": [{"member": "2 atoms", "note": "Its own record lists doubts.", "r²SCAN+rVV10": 1.53, "PBEsol": 1.56, "HSE06+D3(BJ)": 1.3}, {"member": "3 atoms", "note": "A reacted structure lies 0.7 eV lower in r²SCAN+rVV10. Its own record lists doubts.", "r²SCAN+rVV10": 0.35, "rev-vdW-DF2": 0.14}, {"member": "4 atoms", "note": "Its own record lists doubts.", "r²SCAN+rVV10": 0.02, "PBEsol": -0.79, "rev-vdW-DF2": -0.71, "HSE06+D3(BJ)": 1.0}, {"member": "5 atoms", "note": "Its own record lists doubts.", "r²SCAN+rVV10": -0.09, "PBEsol": -0.56, "rev-vdW-DF2": -0.42}, {"member": "6 atoms", "note": "Its own record lists doubts.", "r²SCAN+rVV10": -0.83, "PBEsol": -0.89, "rev-vdW-DF2": -0.95, "HSE06+D3(BJ)": -0.58}], "agreement": {"margin": 0.05, "all methods": {"on_each_member's_sign": {"agree": 4, "disagree": 1}, "on_each_pair's_order": {"agree": 8, "disagree": 1}}, "PBEsol against r²SCAN+rVV10": {"on_each_member's_sign": {"agree": 3, "disagree": 0, "too_close_to_tell": 1}, "on_each_pair's_order": {"agree": 5, "disagree": 1}, "mean_difference": -0.328, "mean_absolute_difference_as_percent_of_the_mean_size": 55.5, "mean_absolute_difference_in_changes_between_members_as_percent_of_their_mean_size": 40.8}, "rev-vdW-DF2 against r²SCAN+rVV10": {"on_each_member's_sign": {"agree": 3, "disagree": 0, "too_close_to_tell": 1}, "on_each_pair's_order": {"agree": 5, "disagree": 1}, "mean_difference": -0.347, "mean_absolute_difference_as_percent_of_the_mean_size": 107.8, "mean_absolute_difference_in_changes_between_members_as_percent_of_their_mean_size": 53.4}, "HSE06+D3(BJ) against r²SCAN+rVV10": {"on_each_member's_sign": {"agree": 2, "disagree": 0, "too_close_to_tell": 1}, "on_each_pair's_order": {"agree": 3, "disagree": 0}, "mean_difference": 0.333, "mean_absolute_difference_as_percent_of_the_mean_size": 61.3, "mean_absolute_difference_in_changes_between_members_as_percent_of_their_mean_size": 51.3}}}, {"quantity": "binding of the last atom, against a lone adatom, in eV", "methods_and_checks": ["Slab DFT in our DFT code, on the lowest flat and heaped clusters that a search with learned potentials and DFT found. Each semilocal method relaxed those, and any hybrid's or VASP's values are single points. A positive binding is a gain. One that breaks or much stretches a bond of the slab counts as reacted, and is used only where no other was found, or where most clusters react. A cluster is heaped if an atom sits on top of others, or stands over 1.2 Å above one and clearly further from the slab, so an upright one counts. Any other is called flat, and can be tilted, puckered or even three-dimensional. Either may be a saddle. This method missed our own marks against measurements. In r²SCAN+rVV10, dimers' binding on metals had a median error of 47% (0.09 eV; always guessing the measured median gives 34%), too strong in 6 of 14, with the right sign in 10 of 11 changes over 0.1 eV. Lone atoms' binding, nearly all on metals, had a median error of 26% (0.53 eV; always guessing the measured median gives 15%), too strong in 21 of 26, with the right sign in 48 of 62 changes over 0.1 eV. Whether the flat cluster of six is the lower gave the observed wetting in 50 of 59 pairs, and wrongly said 'wets' in 9 and 'does not wet' in 0, while guessing that metals alone are wetted gets 50. No nitride, silica or passivated face was among these. The search can miss a form's lowest cluster, and the slab, its mesh or a sheet's cell can be too small. A search of twice the effort from another seed, on 25 random pairs whose surface mostly stays intact, ended over 0.1 eV lower for 8 of 129 structures and as much higher for 1 (by at most 1.2 eV, or 11% of that one's binding against free atoms). It found 6 forms that the first hadn't, and missed 3. With a denser mesh (and a metal one layer thicker) or a wider sheet, the binding per atom of 12 clusters of four against free atoms moved by at most 0.09 eV (2%). Heaped less flat moved by at most 0.11 eV (10% of its mean size), but for one case whose new search missed the lowest heap, by 2.0 eV."], "members": [{"member": "2 atoms", "note": "Its own record lists doubts.", "r²SCAN+rVV10": 0.09, "PBEsol": -0.58, "rev-vdW-DF2": -0.48, "HSE06+D3(BJ)": 0.7}, {"member": "3 atoms", "note": "A reacted structure lies 0.7 eV lower in r²SCAN+rVV10. Its own record lists doubts.", "r²SCAN+rVV10": 0.56, "rev-vdW-DF2": 0.56}, {"member": "4 atoms", "note": "Its own record lists doubts.", "r²SCAN+rVV10": 0.73, "rev-vdW-DF2": 0.89}, {"member": "5 atoms", "note": "Its own record lists doubts.", "r²SCAN+rVV10": 0.64, "PBEsol": 0.58, "rev-vdW-DF2": 0.43}, {"member": "6 atoms", "note": "Its own record lists doubts.", "r²SCAN+rVV10": 0.96, "PBEsol": 0.64, "rev-vdW-DF2": 0.7}], "agreement": {"margin": 0.05, "all methods": {"on_each_member's_sign": {"agree": 4, "disagree": 1}, "on_each_pair's_order": {"agree": 8, "disagree": 2}}, "rev-vdW-DF2 against r²SCAN+rVV10": {"on_each_member's_sign": {"agree": 4, "disagree": 1}, "on_each_pair's_order": {"agree": 8, "disagree": 2}, "mean_difference": -0.176, "mean_absolute_difference_as_percent_of_the_mean_size": 40.3, "mean_absolute_difference_in_changes_between_members_as_percent_of_their_mean_size": 90.1}, "PBEsol against r²SCAN+rVV10": {"on_each_member's_sign": {"agree": 2, "disagree": 1}, "on_each_pair's_order": {"agree": 3, "disagree": 0}, "mean_difference": -0.35, "mean_absolute_difference_as_percent_of_the_mean_size": 62.1, "mean_absolute_difference_in_changes_between_members_as_percent_of_their_mean_size": 70.1}}}, {"quantity": "energy per atom over the bulk metal, in eV", "methods_and_checks": ["Slab DFT in our DFT code, on the lowest flat and heaped clusters that a search with learned potentials and DFT found. Each semilocal method relaxed those, and any hybrid's or VASP's values are single points. A positive binding is a gain. One that breaks or much stretches a bond of the slab counts as reacted, and is used only where no other was found, or where most clusters react. A cluster is heaped if an atom sits on top of others, or stands over 1.2 Å above one and clearly further from the slab, so an upright one counts. Any other is called flat, and can be tilted, puckered or even three-dimensional. Either may be a saddle. This method missed our own marks against measurements. In r²SCAN+rVV10, dimers' binding on metals had a median error of 47% (0.09 eV; always guessing the measured median gives 34%), too strong in 6 of 14, with the right sign in 10 of 11 changes over 0.1 eV. Lone atoms' binding, nearly all on metals, had a median error of 26% (0.53 eV; always guessing the measured median gives 15%), too strong in 21 of 26, with the right sign in 48 of 62 changes over 0.1 eV. Whether the flat cluster of six is the lower gave the observed wetting in 50 of 59 pairs, and wrongly said 'wets' in 9 and 'does not wet' in 0, while guessing that metals alone are wetted gets 50. No nitride, silica or passivated face was among these. The search can miss a form's lowest cluster, and the slab, its mesh or a sheet's cell can be too small. A search of twice the effort from another seed, on 25 random pairs whose surface mostly stays intact, ended over 0.1 eV lower for 8 of 129 structures and as much higher for 1 (by at most 1.2 eV, or 11% of that one's binding against free atoms). It found 6 forms that the first hadn't, and missed 3. With a denser mesh (and a metal one layer thicker) or a wider sheet, the binding per atom of 12 clusters of four against free atoms moved by at most 0.09 eV (2%). Heaped less flat moved by at most 0.11 eV (10% of its mean size), but for one case whose new search missed the lowest heap, by 2.0 eV."], "members": [{"member": "2 atoms", "note": "Its own record lists doubts.", "r²SCAN+rVV10": 2.05, "PBEsol": 2.33, "rev-vdW-DF2": 2.13}, {"member": "3 atoms", "note": "A reacted structure lies 0.7 eV lower in r²SCAN+rVV10. Its own record lists doubts.", "r²SCAN+rVV10": 1.87, "rev-vdW-DF2": 1.87}, {"member": "4 atoms", "note": "Its own record lists doubts.", "r²SCAN+rVV10": 1.75, "PBEsol": 1.82, "rev-vdW-DF2": 1.65}, {"member": "5 atoms", "note": "Its own record lists doubts.", "r²SCAN+rVV10": 1.69, "PBEsol": 1.75, "rev-vdW-DF2": 1.61}, {"member": "6 atoms", "note": "Its own record lists doubts.", "r²SCAN+rVV10": 1.59, "PBEsol": 1.69, "rev-vdW-DF2": 1.54}], "agreement": {"margin": 0.04, "all methods": {"on_each_member's_sign": {"agree": 5, "disagree": 0}, "on_each_pair's_order": {"agree": 9, "disagree": 0, "too_close_to_tell": 1}}, "rev-vdW-DF2 against r²SCAN+rVV10": {"on_each_member's_sign": {"agree": 5, "disagree": 0}, "on_each_pair's_order": {"agree": 9, "disagree": 0, "too_close_to_tell": 1}, "mean_difference": -0.03, "mean_absolute_difference_as_percent_of_the_mean_size": 3.5, "mean_absolute_difference_in_changes_between_members_as_percent_of_their_mean_size": 40.0}, "PBEsol against r²SCAN+rVV10": {"on_each_member's_sign": {"agree": 4, "disagree": 0}, "on_each_pair's_order": {"agree": 6, "disagree": 0}, "mean_difference": 0.128, "mean_absolute_difference_as_percent_of_the_mean_size": 7.2, "mean_absolute_difference_in_changes_between_members_as_percent_of_their_mean_size": 47.9}}}]}